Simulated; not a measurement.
{"property": "how strain changes a point defect's energies", "host": "zinc-blende GaAs", "formula": "GaAs", "defect": "Mg on a site of Ga paired with Se on a site of As", "symbol": "Mg_Ga–Se_As", "method": "Plane-wave PAW DFT, in a supercell of 256 sites with one k-point away from Γ, Gaussian smearing of 0.01 eV and no symmetry, at 0 K and without vibrations, dispersion or spin–orbit coupling. Each charge starts from its own lowest site, structure and spin, which a search of many sites, rebonded shapes and random moves had found in r²SCAN and HSE06, without strain and with an older build. HSE06 relaxed the atoms to 0.005 eV/Å without strain, and to 0.01 at each strain of the series. DD-r²SCAN and r²SCAN each moved the atoms again, without strain. Each method has its own lattice and elastic constants, and its cutoff's middle is 390 eV in HSE06, 450 eV in DD-r²SCAN and 450 eV in r²SCAN. DD-r²SCAN is a dielectric-dependent global hybrid on r²SCAN, whose 8.6% of exact exchange is the inverse of r²SCAN's optical permittivity. G₀W₀ gives only the slope of the host's gap, on r²SCAN's orbitals and lattice and among 6×6×6 k-points, and warned that its gap or screening isn't converged. Each relaxed cell was searched for lower electronic states. A strained one starts from the unstrained structure and magnetic order, so another form may come lower under strain. Dipoles come from the stress less the perfect supercell's, averaged over the defect's own symmetry.", "known_error": "Against measurements, and as a share of their mean size, HSE06 missed the volumes of 12 dopants in Si, Ge, GaAs and diamond by 20% on average, the pressure shifts of 16 levels in Si, Ge, GaAs and InP by 19%, and the traceless dipoles of 6 defects in Si and diamond by 26%, with every clear sign right. Most of those levels' shifts are largely the band's own. No other host was checked, and so no oxide or nitride.", "definitions": "Strain and stress are positive in tension. The conventional cell's a lies along x and its b in the plane of x and y, and tensors are listed as xx, yy, zz, yz, xz and xy. The elastic dipole is minus the formation energy's slope in the strain, with the atoms' chemical potentials fixed. The relaxation volume is that energy's slope in the pressure, where 1 Å³ is 6.24 meV/GPa. It's the crystal's change of volume at a fixed number of sites. An atom's listed neighbours are only its nearest, and may leave out bonds that are over about a tenth longer. Under biaxial strain the crystal is a film on the named plane with a free face, and under uniaxial stress a bar along the named direction with free sides, both by linear elasticity. Slopes are for the printed orientation under each equivalent plane or direction. The series takes at each sign the one that lowers the energy most, as if the defect could turn.", "notes": [], "host_crystal": {"space_group": "F-43m", "a_b_c_Å": {"HSE06": [5.684, 5.684, 5.684], "DD-r²SCAN": [5.658, 5.658, 5.658], "r²SCAN": [5.668, 5.668, 5.668]}, "volume_per_atom_Å3": {"HSE06": 22.95, "DD-r²SCAN": 22.64, "r²SCAN": 22.76}, "bulk_modulus_GPa": {"HSE06": 72, "DD-r²SCAN": 75, "r²SCAN": 72}, "elastic_constants_in_HSE06_GPa": {"C11": 117, "C12": 50, "C44": 60}, "band_gap_eV": {"HSE06": 1.28, "DD-r²SCAN": 1.4, "r²SCAN": 0.96}, "gap_under_pressure_meV_per_GPa": {"HSE06": 117.0, "DD-r²SCAN": 113.9, "r²SCAN": 110.7, "G₀W₀": 123.9}}, "states": [{"charge": 0, "net_spin_μB": 0, "structure_in_HSE06": {"point_group_within_0.04_Å": "3m", "in_words": "One Mg has 3 As at 2.54 Å and 1 Se at 2.60 Å, and lies on a site of Ga, which in the perfect crystal has 4 neighbours at a mean 2.46 Å. One Se has 3 Ga at 2.53 Å and 1 Mg at 2.60 Å, and lies 0.16 Å from a site of As, which in the perfect crystal has 4 neighbours at a mean 2.46 Å.", "nearest_atoms_Å": ["Se 0.75 0.75 -0.75", "Mg -0.75 -0.75 0.75", "Ga 2.15 2.15 0.82", "Ga 2.15 -0.82 -2.15", "Ga -0.82 2.15 -2.15", "As -2.22 -2.22 -0.70", "As 0.70 -2.22 2.22", "As -2.22 0.70 2.22"]}, "Bader_charges_and_volumes_in_HSE06": "Mg +1.58 e and 6.9 Å³; Se -1.02 e and 33.4 Å³; the perfect host's As -0.82 e and 29.4 Å³; the perfect host's Ga +0.82 e and 16.5 Å³", "elastic_dipole_eV": {"HSE06": [3.9, 3.9, 3.9, 0.3, 0.3, -0.3], "DD-r²SCAN": [4.1, 4.1, 4.1, 0.3, 0.3, -0.3], "r²SCAN": [4.0, 4.0, 4.0, 0.3, 0.3, -0.3]}, "relaxation_volume_Å3": {"HSE06": 8.6, "DD-r²SCAN": 8.8, "r²SCAN": 8.9}, "slopes_of_the_formation_energy": {"meV_per_%_of_biaxial_strain": {"(0 0 1), (0 1 0), (1 0 0)": {"HSE06": -45, "DD-r²SCAN": -47, "r²SCAN": -46}}, "meV_per_%_of_strain_under_uniaxial_stress": {"[1 1 0], [1 0 -1], [0 1 -1]": {"HSE06": -19, "DD-r²SCAN": -20, "r²SCAN": -19}, "[1 -1 0], [0 1 1], [1 0 1]": {"HSE06": -25, "DD-r²SCAN": -27, "r²SCAN": -26}}}}], "agreement_of_the_methods": "Each of the defect's volumes and slopes has 3 methods. Of the 4 that aren't close to zero, they agree on every sign, and their range is a median 6% of the largest size.", "series_in_HSE06": {"hydrostatic_pressure": {"volume_change_%": [-1.5, 0.0, 1.5], "pressure_GPa": [1.12, 0.0, -1.04], "band_gap_eV": [1.413, 1.285, 1.158], "charge_0": {"change_in_formation_energy_meV": [58, 0, -58], "mean_distance_from_Mg_to_its_3_nearest_As_Å": [2.527, 2.54, 2.554], "mean_distance_from_Se_to_its_3_nearest_Ga_Å": [2.516, 2.53, 2.544]}}, "biaxial_strain_on_(0 0 1)_unless_another_is_named": {"strain_%": [-2.0, -1.0, 0.0, 1.0, 2.0], "stress_GPa": [-2.67, -1.29, 0.0, 1.2, 2.32], "volume_change_per_unit_strain": 1.15, "band_gap_eV": [1.392, 1.342, 1.285, 1.114, 0.947], "charge_0": {"change_in_formation_energy_meV": [78, 42, 0, -47, -99], "mean_distance_from_Mg_to_its_3_nearest_As_Å": [2.52, 2.53, 2.54, 2.551, 2.562], "mean_distance_from_Se_to_its_3_nearest_Ga_Å": [2.509, 2.52, 2.53, 2.541, 2.552]}}, "uniaxial_stress_along_[1 1 0]_unless_another_is_named": {"strain_%": [-1.0, 0.0, 1.0], "stress_GPa": [-1.25, 0.0, 1.19], "volume_change_per_unit_strain": 0.56, "band_gap_eV": [1.27, 1.285, 1.2], "charge_0": {"direction": ["[1 1 0]", null, "[1 -1 0]"], "change_in_formation_energy_meV": [17, 0, -27], "mean_distance_from_Mg_to_its_3_nearest_As_Å": [2.536, 2.54, 2.547], "mean_distance_from_Se_to_its_3_nearest_Ga_Å": [2.527, 2.53, 2.537]}}}, "run_times": ["HSE06 relaxation and search for lower states of the perfect supercell, in the DFT code (256 atoms): 90 s on one H200.", "HSE06 relaxation and search for lower states, in the DFT code (256 atoms): 107 s on one H100.", "HSE06 relaxations and searches for lower states under strain of the perfect supercell, in the DFT code, 4 runs (256 atoms): 169 to 311 s each on one H200.", "HSE06 relaxations and searches for lower states under strain, in the DFT code (256 atoms): 808 s on one H100.", "DD-r²SCAN relaxation and search for lower states of the perfect supercell, in the DFT code (256 atoms): 122 s on one H200.", "DD-r²SCAN relaxation and search for lower states, in the DFT code (256 atoms): 141 s on one H100.", "r²SCAN relaxation and search for lower states of the perfect supercell, in the DFT code (256 atoms): 281 s on 32 vCPUs (AMD EPYC).", "r²SCAN relaxation and search for lower states, in the DFT code (256 atoms): 646 s on 32 vCPUs (AMD EPYC 9755)."]}